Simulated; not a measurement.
{"reaction": "Ru(Me-amd)2(CO) + CH4 → RuH(Me-amd)2(CH3)(CO)", "what": "Oxidative addition in the gas: the metal inserts into the C–H bond of CH4.", "abbreviations": {"Me-amd": "N,N'-dimethylacetamidinate, C4H9N2"}, "about": "One reaction of two uncharged molecules in the gas. The first is a precursor for atomic layer or chemical vapour deposition, a fragment of one or the product of its earlier exchanges, and the other a co-reactant, etchant, by-product or radical that it may meet. Such reactions run where doses overlap, and are only analogues of those on a surface. The reaction was listed by rule, so the same pair may react faster in another way, and its molecules may never have been made. Each is taken as a monomer, though some, such as BH3 and many of Al's, dimerise. Formulas show which atoms are joined, and no multiple bonds.", "method": {"program": "PySCF 2.15.1, in Gaussian basis sets with density fitting. Elements beyond Kr have scalar-relativistic core potentials, and lighter ones no relativity.", "search": "The learned potential OrbMol-v2 searched each molecule's shapes, conformers and spins. It sought the path from random guesses with the bonds half made, and by drawing the free molecules together, and followed each saddle down on both sides. Isomers of one complex are taken to interconvert freely.", "structures": "The lowest few forms of each molecule and the lowest path's saddles were relaxed in ωB97X-D3(BJ), in def2-TZVP with def2-SVP on C and H. So were that path's intermediates, and the reactants' complex and the deepest one where the potential binds them by over 34 kJ/mol, in one whole spin. That functional also gave the harmonic vibrations (by finite differences), the dipoles, the Mayer bond orders and the Hirshfeld charges, whose free atoms are spherical, spin-restricted Hartree–Fock ones.", "energies": "Single points on those structures in def2-TZVPD, with no counterpoise correction. ωB97M-V is the main method, and each molecule has the spin that is lowest in it. Open shells are unrestricted, and so is a singlet saddle, pair's complex or molecule with a partly filled d shell, where ωB97X-D3(BJ) finds that lower. Those states were tested for stability only in that functional, from which the others start. The d⁰ molecules of Cr, Ru and Os were tested too, unless a doubt says otherwise, but are taken as open shells only where all four functionals prefer that by 8 kJ/mol or more, since exact exchange favours it. Other singlet molecules are restricted and untested. r²SCAN has no exact exchange, and usually puts barriers too low. Spin–orbit coupling is left out, but for the levels of free O, OH and halogen atoms, which are from separate first-order PBE0 runs in our DFT code.", "thermal_terms": "Ideal gases at 1 bar, of rigid rotors with unscaled harmonic vibrations, each in one conformer. The entropy of modes under about 100 cm⁻¹ is damped by Grimme's formula. All the methods share these terms.", "rates": "Transition-state theory from the free reactants over each saddle, with Eckart's tunnelling. That is in series with their meeting, as hard spheres 5 Å across, and with the products' parting, by detailed balance with such a meeting (or for a single product, with its falling apart at kT/h). They're forward rates, in the limit of high pressure, with any complex in a steady state. An error of 10 kJ/mol changes one eightfold at 300 °C. The shared entropies' error can be tenfold too, and isn't in the spread."}, "known_errors": ["Against measurements on small molecules, ωB97M-V missed three of our five marks. Its reaction enthalpies are off by 7 kJ/mol on average (8%) in 27 cases with no transition metal, which passed, and by 20 (24%) in 14 with one, which missed. Its 16 rates of abstraction are off threefold on average, which passed. Its 12 other rates are off twentyfold, and their changes between like cases by 106%, which missed. The worst are its only two of transition metals: Ti(NMe2)4 with NH3 is ten million times too slow, for no known reason, and Fe(CO)4 with H2, which changes spin, 20,000 times too fast. Its 20 activation energies are off by 7 kJ/mol (42%), which missed. In that order CCSD(T), which lacks that Ti case, is off by 6%, 16%, elevenfold, eightfold and 21%. Four more cases have no calculated rate. Nearly all the rates are of silanes and germanes, and none is of Mo, W, Ru, Rh or Ir, nor of an exchange between centres, a silylation, an addition to an oxo or a transfer of O.", "In 47 random cases with a rate, most of them small, a separate search from other random starts gave one over ten times higher in 1 (2%), by 300,000 times, and over ten times lower in 2.", "DFT refines only the potential's lowest saddle for a stage, unless that fails. "], "molecules": {"Ru(Me-amd)2(CO)": {"spin": "singlet", "charges_e": ["Ru +0.47"], "dipole_D": 2.3, "symmetry_number": 2}, "CH4": {"spin": "singlet", "reacting_bonds": ["C–H 1.10 Å, order 1.00"], "dipole_D": 0.0, "symmetry_number": 12}, "RuH(Me-amd)2(CH3)(CO)": {"spin": "singlet", "reacting_bonds": ["Ru–C 2.12 Å, order 1.00", "Ru–H 1.55 Å, order 0.82"], "charges_e": ["Ru +0.48"], "dipole_D": 3.77, "symmetry_number": 1}}, "the_parted_bond_in_the_product": "C–H 3.30 Å, order 0.00", "reaction_enthalpy_at_298_K_kJ_mol": {"ωB97M-V": 80.7, "PW6B95-D3(BJ)": 90.6, "PBE0-D3(BJ)": 78.2, "r²SCAN-D4": 61.7, "range": "28.9 kJ/mol, 37% of their mean size", "signs": "agree"}, "of_which_zero_point_kJ_mol": 5.4, "reaction_entropy_at_298_K_J_mol_K": -144.7, "ωB97M-V_reaction_free_energy_at_1_bar_kJ_mol": {"100 °C": 134.4, "200 °C": 148.2, "300 °C": 161.7, "400 °C": 174.8}, "paths": [{"whole_spin": "singlet", "tries": 240, "path": "The lowest found. A lower one may exist.", "stages": [{"no_saddle_in_DFT": "The potential has one between the reactants' complex and an intermediate with both the old and the new bonds. DFT converged one from it, but its descents didn't reach those minima.", "electronic_energy_of_the_potentials_saddle_over_the_free_reactants_kJ_mol": {"ωB97M-V": 17.8, "PW6B95-D3(BJ)": 17.7, "PBE0-D3(BJ)": 25.4, "r²SCAN-D4": 22.7, "range": "7.7 kJ/mol, 37% of their mean size", "signs": "agree"}}, {"saddle_between": "an intermediate with both the old and the new bonds and the product, by descents on the potential, whose saddle is like this one", "imaginary_mode_cm-1": "116i", "enthalpy_over_the_free_reactants_at_298_K_kJ_mol": {"ωB97M-V": 117.9, "PW6B95-D3(BJ)": 121.5, "PBE0-D3(BJ)": 105.2, "r²SCAN-D4": 89.0, "range": "32.5 kJ/mol, 30% of their mean size", "signs": "agree"}, "of_which_zero_point_kJ_mol": 2.9, "entropy_at_298_K_J_mol_K": -160.5, "parting": ["C–H 2.74 Å, order 0.00"], "forming": ["Ru–C 2.09 Å, order 1.03", "Ru–H 1.64 Å, order 0.50"], "other_bonds_between_the_two": ["C–H 1.39 Å, order 0.41"], "charge_on_the_first_reactants_atoms_e": 0.17, "structure_Å": "Ru 0.00 0.00 0.00; C 2.99 1.63 -0.35; H 2.66 2.20 -1.24; H 3.64 2.30 0.25; H 3.62 0.80 -0.71; N 1.87 1.12 0.38; C 1.33 1.65 1.45; C 1.87 2.80 2.26; H 2.90 3.04 2.00; H 1.25 3.70 2.10; H 1.82 2.56 3.33; N 0.17 1.06 1.75; C -0.71 1.45 2.82; H -1.58 0.77 2.83; H -1.10 2.48 2.70; H -0.22 1.38 3.81; C -0.13 -1.08 -3.08; H -0.20 -0.66 -4.10; H -0.99 -1.77 -2.94; H 0.79 -1.69 -3.03; N -0.11 -0.05 -2.08; C -0.63 1.16 -2.19; C -1.15 1.76 -3.47; H -1.27 2.84 -3.38; H -0.46 1.55 -4.30; H -2.13 1.32 -3.72; N -0.64 1.72 -1.00; C -1.21 2.96 -0.59; H -0.50 3.53 0.04; H -1.49 3.60 -1.44; H -2.12 2.80 0.02; C 0.35 -1.78 -0.11; O 0.49 -2.91 -0.32; C -2.03 -0.49 0.11; H -2.46 -0.64 -0.90; H 0.43 -1.13 1.11; H -2.27 -1.38 0.71; H -2.55 0.37 0.56"}], "lowest_complexes_found": [{"what": "the reactants' complex", "enthalpy_over_the_free_reactants_at_298_K_kJ_mol": {"ωB97M-V": -24.0, "PW6B95-D3(BJ)": -20.0, "PBE0-D3(BJ)": -20.1, "r²SCAN-D4": -21.2, "range": "4.0 kJ/mol, 19% of their mean size", "signs": "agree"}, "entropy_at_298_K_J_mol_K": -109.8, "parting": ["C–H 1.10 Å, order 0.93"], "forming": ["Ru–C 2.73 Å, order 0.14", "Ru–H 2.32 Å, order 0.06"], "charge_on_the_first_reactants_atoms_e": -0.04}, {"what": "an intermediate with both the old and the new bonds", "enthalpy_over_the_free_reactants_at_298_K_kJ_mol": {"ωB97M-V": -13.7, "PW6B95-D3(BJ)": -5.0, "PBE0-D3(BJ)": -5.2, "r²SCAN-D4": -7.2, "range": "8.7 kJ/mol, of values near zero", "signs": "agree"}, "entropy_at_298_K_J_mol_K": -128.9, "parting": ["C–H 1.13 Å, order 0.85"], "forming": ["Ru–C 2.60 Å, order 0.23", "Ru–H 1.91 Å, order 0.17"], "charge_on_the_first_reactants_atoms_e": -0.04}]}], "rates": {"°C": [100, 200, 300, 400], "log10_rate_constant_cm3_per_molecule_and_s": {"ωB97M-V": [-31.2, -27.4, -24.9, -23.1], "PW6B95-D3(BJ)": [-31.7, -27.8, -25.2, -23.3], "PBE0-D3(BJ)": [-29.4, -26.0, -23.7, -22.1], "r²SCAN-D4": [-27.1, -24.2, -22.2, -20.8], "range": [4.6, 3.6, 3.0, 2.5]}, "ωB97M-V_log10_chance_per_collision": [-21.9, -18.2, -15.7, -13.9], "ωB97M-V_limited_at_300_°C_by": "a saddle", "ωB97M-V_tunnelling_factor_at_the_highest_saddle": [1.0, 1.0, 1.0, 1.0]}, "doubts": ["A single product has to lose its energy in collisions, so at a reactor's low pressure the rate can be far lower, or the product may fall apart in another way.", "Some of these results are doubtful; see the notes after them."], "notes_on_the_results": {"doubts": ["In ωB97X-D3(BJ) RuH(Me-amd)2(CH3)(CO) has a singlet form at least 102 kJ/mol lower, in which a new C–H bond has formed, so it may not last.", "A stage of the singlet path has no saddle in DFT, and its rate takes that stage to be no bottleneck.", "The product's values are for its lowest isomer, whose new ligands are 128° apart. The path may end in a higher isomer that has them side by side, and no way between the two was sought."]}, "run_times": ["search over shapes, conformers and spins, with the learned potential OrbMol-v2, 2 runs (33 to 38 atoms): 243 to 357 s each on 16 vCPUs (AMD EPYC).", "ωB97X-D3(BJ) relaxations and vibrations, and single points in four functionals, in PySCF (33 atoms): 13,255 s on 16 vCPUs (AMD EPYC).", "search over shapes, conformers and spins, with the learned potential OrbMol-v2 (5 atoms): 9 s on 4 vCPUs (Intel Xeon).", "ωB97X-D3(BJ) relaxations and vibrations, and single points in four functionals, in PySCF (5 atoms): 15 s on 4 vCPUs (AMD EPYC).", "ωB97X-D3(BJ) relaxations and vibrations, and single points in four functionals, in PySCF (38 atoms): 9,477 s on 32 vCPUs (AMD EPYC).", "search for a reaction's path, with the learned potential OrbMol-v2, 2 runs (38 atoms): 4,002 to 4,995 s each on 16 vCPUs (AMD EPYC).", "ωB97X-D3(BJ) saddle search and vibrations, and single points in four functionals, in PySCF, 2 runs (38 atoms): 8,842 to 17,818 s each on 32 vCPUs (AMD EPYC).", "ωB97X-D3(BJ) relaxation of a complex, its vibrations, and single points in four functionals, in PySCF, 2 runs (38 atoms): 6,651 to 10,035 s each on 32 vCPUs (AMD EPYC, Intel Xeon)."]}